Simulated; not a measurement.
{"property": "ideal tensile strength", "host": "MgAl2O4", "host_structure": "spinel", "load": "tension along [1 1 1]", "series": ["Ideal strengths of spinel MgAl2O4", "The ideal strength of spinel crystals in tension along [1 1 1]"], "definition": "The crystal is stretched along [1 1 1], which is z, with its atoms and the other five stresses relaxed. The x axis is along [1 -1 0]. The ideal strength is the first peak of the true stress against the engineering strain, along a path that keeps the cell's periodicity and the symmetry that the load leaves. It is an upper bound for a crystal with no defects, and real ones usually fail far below it.", "method": "r²SCAN, PBEsol and RPBE each relaxed the crystal and followed its own path, in VASP 6.6.1 (a patched build), in a cell of 14 atoms with 128 k-points and Gaussian smearing of 0.07 eV. All values are from plane waves to 600 eV and the PAW datasets Mg, Al and O_GW_new. Stresses were corrected for the basis's Pulay stress. An optimiser of ours relaxed whatever the load's symmetry leaves free, until what was left should change the stress by about 1% or 0.02 GPa, though a point, even the peak, can be some 6% high where the crystal is about to give way. The highest point was then nudged, within that symmetry, and relaxed again more tightly. A fall of under 2% or 0.03 GPa isn't counted as a peak. The peak is the highest calculated point, so its strain can be off by half a step, and its stress can be about 2% low. HSE06 is a single point at r²SCAN's peak, on 27 k-points. Its stress is the slope of its energy along that path, with r²SCAN's change to the finer mesh added, so it only estimates its own peak. The runs had no spin. r²SCAN's path was tested near its highest stress, and further back if it was unstable there. The test took the phonons by finite displacements (Phonopy), at the 2 wavevectors of a supercell of 28 atoms with 32 k-points, and long waves in every direction from the elastic constants under that stress. It misses instabilities at other wavevectors, and any that has healed by that strain. Wavevectors are in the conventional cell's reciprocal vectors. Gaps are those on the k-mesh. There is no spin–orbit coupling, zero-point motion or temperature.", "known_errors": "On the cases calculated so far, the main method missed its check against published measurements, most of them taken from abstracts or at second hand: the limit in tension should be at least the strength of the best whiskers, nanowires and sheets, and was 2.4 times that at the median of 31 axes. But it was over 10% below in 5, mostly fcc metals along [1 1 0], whose measurements are themselves doubtful. Over all, the order was right in 84% of the pairs whose measurements differ by over 30%. In a sample of cases, a finer k-mesh with less smearing moved most peaks by under 1%, but several metals' by up to 7%. Where a curve pauses, the mesh can also decide whether that pause counts as the first peak, and so change the value severalfold. Single points in a second code, our DFT code, on the same structures gave most peak stresses within 2%, and all over 1 GPa within 6%. Where PBEsol's peak was estimated in the same way as HSE06's, as a test, it missed that functional's own by 1% at the median, but by over 10% in a few cases.", "peak_stress_GPa": {"r2SCAN": 46.2, "PBEsol": 43.2, "RPBE": 37.3, "HSE06": 45.3}, "agreement": "The methods span 8.9 GPa, or 21% of their mean size.", "strain_at_the_peak_percent": {"r2SCAN": 17.5, "PBEsol": 17.5, "RPBE": 17.5}, "how_the_path_ends": {"r2SCAN, PBEsol and RPBE": "The stress passes through a smooth peak."}, "earlier_instability": "In r²SCAN no tested phonon or long wave is clearly unstable at a strain of 17.5%, where the stress is 100% of its highest.", "peak_stress_over_modulus_under_this_load_r2SCAN": 0.124, "unstrained_crystal": {"space_group": "Fd-3m (227)", "conventional_cell_to_which_the_indices_refer": {"r2SCAN": {"a_ang": 8.077}, "PBEsol": {"a_ang": 8.107}, "RPBE": {"a_ang": 8.226}}, "modulus_under_this_load_from_the_elastic_constants_r2SCAN_GPa": 373, "the_same_from_a_parabola_through_the_path's_first_three_points_r2SCAN_GPa": 373, "structure_r2SCAN": {"cell_ang": [[-2.856, -1.649, 4.663], [2.856, -1.649, 4.663], [0.0, 3.297, 4.663]], "atoms_ang": ["Mg 0.000 0.000 0.000", "Mg 0.000 0.000 3.497", "Al 0.000 0.000 8.744", "Al 0.000 -1.649 6.412", "Al -1.428 0.824 6.412", "Al 1.428 0.824 6.412", "O 0.000 0.000 5.436", "O 0.000 1.470 7.515", "O 1.273 -0.735 7.515", "O -1.273 -0.735 7.515", "O 0.000 -1.470 9.973", "O 0.000 0.000 12.052", "O -1.273 0.735 9.973", "O 1.273 0.735 9.973"]}}, "path_r2SCAN": {"columns": ["strain_percent", "stress_GPa", "energy_meV_per_atom", "volume_change_percent", "strain_along_x_percent", "strain_along_y_percent", "the_Mg–O_bond_that_stretches_most_ang", "gap_eV"], "rows": ["0.0 | -0.01 | 0.0 | 0.0 | 0.0 | 0.0 | 1.938 | 6.23", "1.0 | 3.7 | 1.1 | 0.6 | -0.2 | -0.2 | 1.951 | 6.13", "2.5 | 9.19 | 6.7 | 1.6 | -0.5 | -0.5 | 1.972 | 5.97", "5.0 | 18.0 | 26.5 | 3.2 | -0.8 | -0.8 | 2.013 | 5.66", "7.5 | 26.2 | 58.4 | 5.0 | -1.2 | -1.2 | 2.059 | 5.32", "10.0 | 33.9 | 101.5 | 6.9 | -1.4 | -1.4 | 2.12 | 4.95", "12.5 | 40.1 | 154.2 | 8.9 | -1.6 | -1.6 | 2.197 | 4.57", "15.0 | 44.3 | 214.3 | 11.3 | -1.6 | -1.6 | 2.323 | 4.21", "17.5 | 46.2 | 278.9 | 14.0 | -1.5 | -1.5 | 2.483 | 3.88", "20.0 | 45.7 | 344.9 | 17.0 | -1.3 | -1.3 | 2.685 | 3.59", "22.5 | 45.5 | 410.4 | 19.9 | -1.0 | -1.0 | 2.864 | 3.3", "25.0 | 44.6 | 475.6 | 23.0 | -0.8 | -0.8 | 3.059 | 3.04"]}, "tests_of_stability_r2SCAN": {"columns": ["strain_percent", "lowest_phonon", "stiffness_of_the_softest_long_wave_GPa"], "rows": ["17.5 | 2.43 THz at q = (0.5, 0.5, 0.5) | 10.3"]}, "path_PBEsol_strain_percent_and_stress_GPa": "0.0 0.0; 1.0 3.43; 2.5 8.48; 5.0 16.6; 7.5 24.3; 10.0 31.4; 12.5 37.3; 15.0 41.8; 17.5 43.2; 20.0 43.0; 22.5 41.8", "path_RPBE_strain_percent_and_stress_GPa": "0.0 0.01; 1.0 3.27; 2.5 8.08; 5.0 15.7; 7.5 22.8; 10.0 29.1; 12.5 34.2; 15.0 36.6; 17.5 37.3; 20.0 37.0; 22.5 36.7; 25.0 36.3", "at_the_highest_stress_r2SCAN": {"space_group": "R-3m (166)", "stresses_xx_yy_zz_yz_xz_xy_GPa_tension_positive": [-0.01, -0.01, 46.2, 0.0, 0.0, 0.0], "bonds_in_the_cell_with_their_lengths_unstrained_and_here_ang": ["2 Mg–O: 1.94 to 2.48", "6 Al–O: 1.92 to 2.05", "12 Al–O: 1.92 to 2.02", "6 Mg–O: 1.94 to 1.94", "6 Al–O: 1.92 to 1.88"], "structure": {"cell_ang": [[-2.812, -1.624, 5.479], [2.812, -1.624, 5.479], [0.0, 3.248, 5.479]], "atoms_ang": ["Mg 0.000 0.000 -0.004", "Mg 0.000 0.000 4.113", "Al 0.000 0.000 10.274", "Al 0.000 -1.624 7.534", "Al -1.406 0.812 7.534", "Al 1.406 0.812 7.534", "O 0.000 0.000 6.596", "O 0.000 1.457 8.838", "O 1.262 -0.728 8.838", "O -1.262 -0.728 8.838", "O 0.000 -1.457 11.710", "O 0.000 0.000 13.951", "O -1.262 0.728 11.710", "O 1.262 0.728 11.710"]}}, "gaps_there_on_HSE06's_mesh_eV": {"HSE06": 4.79, "r2SCAN": 3.88}, "run_times": ["r²SCAN relaxation of the crystal, in VASP (14 atoms): 159 s on 32 vCPUs (AMD EPYC).", "r²SCAN relaxations along the path, in VASP (14 atoms): 912 s on 32 vCPUs (Intel Xeon).", "HSE06 single point at the peak, in VASP (14 atoms): 329 s on 32 vCPUs (Intel Xeon).", "r²SCAN single point at the peak, in VASP (14 atoms): 22 s on 32 vCPUs (AMD EPYC).", "r²SCAN phonons and stiffness of the unstrained crystal, in VASP (14 atoms): 521 s on 32 vCPUs (AMD EPYC).", "r²SCAN phonons and stiffness of the strained crystal, in VASP (28 atoms): 1,307 s on 32 vCPUs (Intel Xeon).", "PBEsol relaxation of the crystal, in VASP (14 atoms): 25 s on 32 vCPUs (AMD EPYC).", "PBEsol relaxations along the path, in VASP (14 atoms): 266 s on 32 vCPUs (AMD EPYC).", "RPBE relaxation of the crystal, in VASP (14 atoms): 29 s on 32 vCPUs (Intel Xeon).", "RPBE relaxations along the path, in VASP (14 atoms): 245 s on 32 vCPUs (AMD EPYC)."]}